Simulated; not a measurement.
{"formula": "KTcF8", "space_group": "P4/nmm", "property": "Bader charges", "method": {"name": "r²SCAN, with Bader's analysis of the density", "program": "our DFT code", "known_error": "In our tests on over 100 crystals, our DFT code's and VASP's mean charges of an element differed by 0.01 e in the median, and by about 0.3 e at most, in perchlorates, where our DFT code's match a calculation with all the electrons."}, "notes": ["A Bader charge is not an oxidation state: in a salt it's usually smaller, and in an alloy it also counts how the atoms share the space.", "Our own script averages the atoms' charges, and gives any maximum of the density on a bond between two like atoms of a non-metal or metalloid to those atoms.", "The remaining notes are on the crystal's structure and ground state.", "The gap of a halide in r²SCAN is typically 25 to 35% too narrow, by our tests."], "structure": {"origin_choice": 2, "cell": {"a": 7.306, "c": 4.929}, "sites": [["K", "2a", 0.75, 0.25, 0], ["Tc", "2c", 0.25, 0.25, 0.3923], ["F", "8i", 0.25, 0.0309, 0.5949], ["F", "8j", 0.0962, 0.0962, 0.1795]], "relaxed_in": "r²SCAN", "starting_structure": "a guess, made by putting other elements into another crystal's structure, and relaxing or resizing it with learned potentials"}, "values": {"mean_charges_e": {"K": 0.94, "Tc": 3.12, "F": -0.51}, "mean_basin_volumes_Å3": {"K": 19.6, "Tc": 7.4, "F": 13.0}}, "ground_state": {"method": "r²SCAN", "program": "our DFT code", "energy_above_hull_meV_per_atom": 0, "magnetic_order": "none"}, "run_times": {"this_property": ["Our DFT code, r²SCAN single point with Bader charges (20 atoms, 144 k-points): 59 s on 4 vCPUs (Intel Xeon)."]}}